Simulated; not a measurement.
{"formula": "FrCl", "space_group": "Fm-3m", "property": "relaxed structure and formation energy", "method": {"name": "r²SCAN+rVV10", "program": "dft", "known_error": "On compounds with a large volume per atom in our tests, it missed measured formation enthalpies by 0.06 eV per atom and volumes by 1.7% on average."}, "notes": ["A learned potential took the relaxation's first steps, and DFT finished it. No distortion of lower symmetry was looked for, except any that an order of spins or orbitals brings, so the crystal may be unstable against one.", "The values with spin–orbit coupling rest on a further run, with no atom moved. All the others leave it out.", "The hull is built from a list of measured and predicted phases of these elements, in the same method. Most of those were relaxed by a learned potential and then loosely by DFT, which in a few left the potential's cell as it was.", "The formation energy is relative to bcc Fr (a calculated form, as the solid has never been made) and Cl₂ molecules.", "Nearly all the compounds of Fr from which the hull is built are copies of like elements' compounds, so a missing competing phase is likelier than usual.", "Francium has no stable isotope, so this crystal is radioactive.", "The gap of a halide in r²SCAN+rVV10 is typically 25 to 35% too narrow, by our tests.", "With spin–orbit coupling a gap in r²SCAN+rVV10 is usually too narrow, so it needn't be nearer the real one than the gap without."], "values": {"formation_energy_eV_per_atom": -2.218, "energy_above_hull_meV_per_atom": 48, "band_gap_eV": 4.72, "gap_is_direct": false, "least_direct_gap_eV": 4.93, "density_g_per_cm3": 4.86, "volume_Å3_per_atom": 44.16, "magnetic_order": "none", "formation_energy_with_spin_orbit_eV_per_atom": -2.22, "band_gap_with_spin_orbit_eV": 4.57, "least_direct_gap_with_spin_orbit_eV": 4.82, "dimensions_of_bonding": 3, "is_polar": false, "nearest_neighbours_Å": {"Fr–Cl": 3.53}, "neighbours": {"Fr": "6 Cl at 3.53 Å [FrCl₆ octahedron]", "Cl": "6 Fr at 3.53 Å"}, "lowest_mixture_of_other_formulas": [{"formula": "Fr6Cl5", "space_group": "C2/m", "share_of_atoms": 0.786, "formation_energy_eV_per_atom": -1.997, "structure_is_by_analogy": true}, {"formula": "FrCl2", "space_group": "I4/mmm", "share_of_atoms": 0.214, "formation_energy_eV_per_atom": -1.59, "structure_is_by_analogy": true}], "energy_above_that_mixture_meV_per_atom": -309}, "structure": {"cell": {"a": 7.069}, "sites": [["Fr", "4a", 0, 0, 0], ["Cl", "4b", 0.5, 0.5, 0.5]], "relaxed_in": "r²SCAN+rVV10", "before_relaxation": {"source": "a guess, made by putting other elements into another crystal's structure, with its cell estimated from like compounds, by learned potentials and a fit to DFT's volumes", "space_group": "Fm-3m", "cell": {"a": 7.144}, "sites": [["Fr", "4a", 0, 0, 0], ["Cl", "4b", 0.5, 0.5, 0.5]]}}, "notes_on_the_results": {"notes": ["The crystal lies 48 meV per atom above another structure of this formula, one built by analogy with a form of CsCl, in space group Pm-3m. That structure has a formation energy of −2.266 eV per atom and 36.2 Å³ per atom, and is listed with 2 atoms in its primitive cell. On its own mesh of k-points, that structure's gap is 5.4 eV in r²SCAN+rVV10.", "The relaxed crystal is itself among the listed phases, one built by analogy with a form of CsCl.", "No moments survive from a start with parallel spins.", "The band gap is indirect, from X to Γ. The least direct gap lies at Γ."]}, "run_times": {"relaxation_and_ground_state": ["The learned potential PET-MAD, first guess at the structure, which DFT may not use (2 atoms): 10 s on 4 vCPUs (AMD EPYC).", "r²SCAN+rVV10 single point, 2 runs (2 atoms): 6 s (4×4×4 k-mesh) and 16 s (5×5×5 k-mesh, spin-polarised) on 4 vCPUs (Intel Xeon).", "r²SCAN+rVV10 relaxation, 2 runs (2 atoms): 10 s (432 k-points, 2 steps) and 13 s (5×5×5 k-mesh, 4 steps) on 4 vCPUs (Intel Xeon).", "r²SCAN+rVV10 single point with band energies, 2 runs (2 atoms, 5×5×5 k-mesh): 5 s (bands at 12 k-points) and 6 s (bands at 47 k-points) on 4 vCPUs (Intel Xeon).", "r²SCAN+rVV10+SOC single point with band energies, 2 runs (2 atoms, 4×4×4 k-mesh): 17 s (bands at 7 k-points) and 38 s (with a search for the band edges over many further k-points) on 4 vCPUs (Intel Xeon).", "Together these used 8.1 vCPU-minutes."]}}